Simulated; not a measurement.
{"formula": "NaRaScSi2O7", "space_group": "P2_1/m", "property": "effective masses", "method": {"name": "r²SCAN without spin–orbit coupling or phonons, as the bare bands' conductivity masses, averaged over each edge's carriers at 300 K", "program": "The DFT code and BoltzTraP2 26.3.1", "known_error": "In our tests against HSE06 with spin–orbit coupling, r²SCAN's mean masses were 8% off for the electrons of 12 semiconductors and 13% off for the holes of nine, which were mostly too light."}, "notes": ["A carrier's mass is the harmonic mean over directions.", "The distance to the next band is the least at one k-point, among the states within 0.1 eV of the edge.", "Coordinates of k are in the reciprocal axes of the conventional cell.", "The remaining notes are on the crystal's structure and ground state.", "Nearly all the compounds of Ra from which the hull is built are copies of like elements' compounds, so a missing competing phase is likelier than usual.", "The gap in r²SCAN is typically 20 to 30% too narrow, by our tests."], "structure": {"cell": {"a": 6.936, "b": 5.678, "c": 8.866, "beta": 109.44}, "sites": [["Na", "2e", 0.222, 0.25, 0.0091], ["Ra", "2e", 0.2094, 0.25, 0.5395], ["Sc", "2e", 0.7991, 0.25, 0.7354], ["Si", "2e", 0.5489, 0.25, 0.3168], ["Si", "2e", 0.8604, 0.25, 0.1564], ["O", "2e", 0.6195, 0.25, 0.1549], ["O", "2e", 0.7522, 0.25, 0.476], ["O", "2e", 0.8631, 0.25, 0.9757], ["O", "4f", 0.033, 0.51, 0.7514], ["O", "4f", 0.4143, 0.0159, 0.3079]], "relaxed_in": "r²SCAN", "starting_structure": "a guess, made by putting other elements into another crystal's structure, with its cell estimated from like compounds, by learned potentials and a fit to DFT's volumes"}, "values": {"electron_mass_mₑ": 0.5, "electron_masses_by_direction_mₑ": {"at 8° from the normal to the ab plane": 0.46, "along b": 0.52, "at 8° from a": 0.53}, "electron_density_of_states_mass_mₑ": 0.49, "effective_density_of_conduction_states_at_300_K_per_cm3": 8.6e+18, "conduction_bottom_at": "Γ", "distance_to_the_next_conduction_band_eV": 0.24, "hole_mass_mₑ": 2.7, "hole_masses_by_direction_mₑ": {"along b": 2.1, "at 19° from a": 2.6, "at 19° from the normal to the ab plane": 4.3}, "hole_density_of_states_mass_mₑ": 3.1, "effective_density_of_valence_states_at_300_K_per_cm3": 1.4e+20, "valence_top_at": "zone-boundary point k = (0.5, 0, 0)", "distance_to_the_next_valence_band_eV": 0.0}, "ground_state": {"method": "r²SCAN", "program": "dft", "energy_above_hull_meV_per_atom": 1, "magnetic_order": "none"}, "run_times": {"this_property": ["r²SCAN single point with band energies, 5 runs (24 atoms, 36 k-points): from 19 s (bands at 233 k-points) to 86 s (bands at 320 k-points) on 16 vCPUs, summing to 3.9 min.", "BoltzTraP2, band interpolation and Boltzmann transport (24 atoms, 9 bands, 529 irreducible k-points): 4 s on 4 vCPUs (AMD EPYC).", "Together these used 62 vCPU-minutes."]}}